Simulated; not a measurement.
{"material": "Pna2₁ MgGeN₂(100) on Pbam Pb₃O₄(100)", "family": "junctions of semiconductors and insulators", "design": {"substrate": "Pb3O4", "film": "MgGeN2", "fit": 1}, "method": "One abrupt interface between two stoichiometric slabs in vacuum, at 0 K, with the film strained to the substrate. Indices are on the axes of each space group's standard setting. Each crystal was relaxed beforehand in r²SCAN+rVV10 in VASP. The learned potential PET-MAD ranked its faces and endings, and with D3 chose the arrangement, and but for magnetic metals and some other magnets set the film's thinning and inner displacements and each slab's far face, which DFT holds as they are. r²SCAN+rVV10 in our DFT code (PAW, 480 eV, dipole correction) relaxed up to 6 Å on each side of the interface, and the same atoms of each slab alone, for up to three pairs of endings. The values are those of the pair with the highest work of separation less the cost of its two cuts, which is the potential's less what the bare slabs gain in DFT. Band edges are those of the unstrained bulk crystals in HSE06, plus any spin–orbit shift from r²SCAN in VASP, lined up by the atoms' potentials in each slab's middle, and followed to the interface along any field there.", "check_against_measurements": {"summary": "The valence offsets were compared with published measurements on 103 pairs, whatever face was measured, and the conduction offsets on 40, many of them derived from measured gaps. They were 0.91 and 0.93 eV off (root mean square). Half of the valence offsets were within 0.38 eV, but 19 missed by over 1 eV, and the worst by 3.9 eV. Sorted afterwards, those with a face that is said to be made neutral by a partly filled plane, or with a warning of a field, did no better than predicting no change, and those with a gap of over 6 eV were about 1.2 eV off. The work and the dipole are unchecked. About a fifth of the library was added after this comparison: most of its magnets, ordered alloys and semimetals, every crystal of over 24 atoms, and those with Pr, Nd or a noble gas.", "properties": {"valence offset": {"bar": "missed, with a mean error in a change of 0.92 eV, against a bar of 0.35 and 1.76 for predicting no change", "least_change_taken_as_resolved": "0.95 eV"}, "conduction offset": {"bar": "missed, with a mean error in a change of 0.70 eV, against a bar of 0.35 and 1.42 for predicting no change", "least_change_taken_as_resolved": "0.95 eV"}}}, "warnings": ["Nothing tests how far the two crystals would react in time, or whether this interface could be grown. Other faces, endings or oxygen contents can give very different values."], "caution": "Some of these results are doubtful; see the notes after them.", "substrate": {"formula": "Pb3O4", "space_group": "Pbam", "lattice_lengths_A": [6.808, 9.883, 3.439], "face": "(100)", "cells_in_the_ending": 1, "outer_planes_before_relaxing": "O₂, Pb₃ at 1.1 Å, O₂ at 2.2 Å", "on_the_relaxed_bare_face": "each element's outermost atom lies at a depth of 0.0 Å for O and 0.9 Å for Pb", "hse06_gap_eV": 1.74, "r2scan_rvv10_gap_without_spin_orbit_coupling_eV": 1.23, "spin_orbit_coupling_included": true, "bare_ionisation_energy_eV": 6.45, "bare_electron_affinity_eV": 4.7}, "film": {"formula": "MgGeN2", "space_group": "Pna2_1", "lattice_lengths_A": [5.491, 6.593, 5.162], "face": "(100)", "cells_in_the_ending": 1, "outer_planes_before_relaxing": "MgGeN₂, MgGeN₂ at 1.0 Å, MgGeN₂ at 2.9 Å", "on_the_relaxed_bare_face": "each element's outermost atom lies at a depth of 0.0 Å for N, 0.1 Å for Mg and 0.5 Å for Ge", "note": "The lattice lengths are the unstrained crystal's, and the bare levels the strained film's.", "hse06_gap_eV": 4.17, "r2scan_rvv10_gap_without_spin_orbit_coupling_eV": 3.33, "spin_orbit_coupling_included": true, "bare_ionisation_energy_eV": 6.35, "bare_electron_affinity_eV": 2.18}, "fit": "2 cells of MgGeN₂(100) on 2 of Pb₃O₄(100), with [010] along [001], in 68.0 Å² and 210 atoms; the film is strained by +4.3% and −4.3% in the plane and −0.6% along its normal", "values": {"valence_offset_eV": 0.72, "conduction_offset_eV": 3.15, "work_of_separation_J_per_m2": 1.31, "shortest_distance_across_A": 1.8, "interface_dipole_eV": 0.62, "alignment": "staggered (type II), with the lower conduction edge in Pb₃O₄ and the higher valence edge in MgGeN₂"}, "standard_errors": {}, "definitions": {"valence_offset_eV": "The film's valence edge less the substrate's.", "conduction_offset_eV": "The film's conduction edge less the substrate's.", "work_of_separation_J_per_m2": "The energy to part the interface into two relaxed slabs, with the film still strained.", "shortest_distance_across_A": "The shortest distance between an atom of the substrate and one of the film.", "interface_dipole_eV": "How far joining raises the film's levels against the substrate's, from where a common vacuum level puts them."}, "search": ["the learned potential PET-MAD, with D3's dispersion, relaxed 32 placings, and has a work of separation of 1.51 J/m² for this one", "Pb₃O₄ ends, before relaxing and in one cell of its face, in O₂, Pb₃ at 1.1 Å, O₂ at 2.2 Å", "MgGeN₂ ends, before relaxing and in one cell of its face, in MgGeN₂, MgGeN₂ at 1.0 Å, MgGeN₂ at 2.9 Å"], "other_endings": [], "bonding": "shortest distance across 1.80 Å (Ge–O, the film's atom first); contacts within 1.17 times their covalent radii and 0.7 Å of both atoms' shortest: Ge–O 2.9 per nm² at 1.80–1.83 Å, Mg–O 2.9 per nm² at 1.97–2.15 Å, N–Pb 2.9 per nm² at 2.19–2.43 Å", "structure": {"cell_A": [[6.878, 0.0, 0.0], [0.0, 9.883, 0.0], [0.0, 0.0, 56.0]], "symbols": "O O Pb Pb Pb O O O O Pb Pb Pb O O O O Pb Pb Pb O O O O Pb Pb Pb O O O O Pb Pb Pb O O O O Pb Pb Pb O O O O Pb Pb Pb O O O O Pb Pb Pb O O O O Pb Pb Pb O O O O Pb Pb Pb O O O O Pb Pb Pb O O O O Pb Pb Pb O O O O Pb Pb Pb O O O O Pb Pb Pb O O N Mg Ge N N Ge Mg N N Mg Ge N N Ge Mg N N Mg Ge N N Ge Mg N N Mg Ge N N Ge Mg N N Mg Ge N N Ge Mg N N Mg Ge N N Ge Mg N N Mg Ge N N Ge Mg N N Mg Ge N N Ge Mg N N Mg Ge N N Ge Mg N N Mg Ge N N Ge Mg N N Mg Ge N N Ge Mg N N Mg Ge N N Ge Mg N N Mg Ge N N Ge Mg N N Mg Ge N N Ge Mg N", "substrate_atoms": 98, "positions_from_the_learned_potential_A": [[1.72, 1.01, 7.03], [0.0, 8.01, 7.06], [1.72, 3.1, 8.08], [0.0, 0.05, 7.95], [1.72, 6.94, 8.04], [0.0, 1.98, 9.08], [1.72, 8.99, 9.13], [1.72, 4.05, 10.33], [6.88, 6.85, 10.41], [1.72, 1.83, 11.41], [0.0, 4.95, 11.44], [1.72, 8.05, 11.44], [0.0, 3.03, 12.44], [1.72, 5.83, 12.54], [1.72, 0.89, 13.73], [0.0, 7.97, 13.83], [1.72, 3.09, 14.78], [0.0, 0.0, 14.84], [1.72, 6.79, 14.89], [0.0, 1.91, 15.85], [1.72, 8.99, 15.94], [1.72, 4.05, 17.13], [0.0, 6.85, 17.23], [1.72, 1.85, 18.19], [0.0, 4.94, 18.24], [1.72, 8.04, 18.29], [0.0, 3.03, 19.25], [1.72, 5.83, 19.35], [1.72, 0.89, 20.54], [0.0, 7.97, 20.63], [1.72, 3.09, 21.59], [0.0, 0.0, 21.64], [1.72, 6.79, 21.7], [0.0, 1.91, 22.65], [1.72, 8.99, 22.75], [1.72, 4.05, 23.94], [0.0, 6.85, 24.04], [1.7, 1.92, 24.88], [6.87, 4.95, 25.06], [1.72, 8.06, 25.06], [6.86, 3.01, 26.04], [1.73, 5.85, 26.11], [1.67, 0.76, 28.42], [0.13, 8.09, 28.04], [1.59, 3.07, 28.44], [6.71, 0.08, 29.4], [1.76, 6.6, 28.46], [6.67, 2.57, 29.58], [2.59, 7.86, 30.19], [5.16, 1.01, 7.03], [3.44, 8.01, 7.06], [5.16, 3.1, 8.08], [3.44, 0.05, 7.95], [5.16, 6.94, 8.04], [3.44, 1.98, 9.08], [5.16, 8.99, 9.13], [5.16, 4.05, 10.33], [3.44, 6.85, 10.41], [5.16, 1.83, 11.41], [3.44, 4.95, 11.44], [5.16, 8.05, 11.44], [3.44, 3.03, 12.44], [5.16, 5.83, 12.54], [5.16, 0.89, 13.73], [3.44, 7.97, 13.83], [5.16, 3.09, 14.78], [3.44, 0.0, 14.84], [5.16, 6.79, 14.89], [3.44, 1.91, 15.85], [5.16, 8.99, 15.94], [5.16, 4.05, 17.13], [3.44, 6.85, 17.23], [5.16, 1.85, 18.19], [3.44, 4.94, 18.24], [5.16, 8.04, 18.29], [3.44, 3.03, 19.25], [5.16, 5.83, 19.35], [5.16, 0.89, 20.54], [3.44, 7.97, 20.63], [5.16, 3.09, 21.59], [3.44, 0.0, 21.64], [5.16, 6.79, 21.7], [3.44, 1.91, 22.65], [5.16, 8.99, 22.75], [5.16, 4.05, 23.94], [3.44, 6.85, 24.04], [5.16, 1.91, 24.88], [3.45, 4.95, 25.06], [5.15, 8.05, 25.06], [3.43, 2.98, 25.97], [5.17, 5.85, 26.14], [4.91, 0.84, 28.36], [3.44, 8.02, 27.7], [4.91, 3.16, 28.41], [3.36, 9.61, 29.31], [5.19, 6.77, 28.55], [3.28, 2.9, 30.0], [5.29, 8.44, 30.1], [4.56, 2.86, 48.97], [4.65, 4.89, 48.9], [1.27, 4.77, 48.46], [1.36, 3.04, 48.66], [2.84, 5.54, 48.13], [3.05, 7.4, 48.1], [6.32, 7.42, 48.08], [6.51, 5.35, 47.94], [3.07, 2.86, 46.22], [2.96, 4.96, 46.1], [6.36, 4.87, 46.08], [6.24, 3.04, 46.02], [4.8, 5.53, 45.4], [4.64, 7.38, 45.33], [1.23, 7.43, 45.3], [1.07, 5.34, 45.22], [4.53, 2.88, 43.51], [4.67, 4.96, 43.43], [1.21, 4.88, 43.4], [1.36, 3.04, 43.3], [2.79, 5.52, 42.69], [2.95, 7.36, 42.6], [6.37, 7.43, 42.55], [6.53, 5.33, 42.48], [3.09, 2.86, 40.79], [2.93, 4.96, 40.71], [6.39, 4.89, 40.66], [6.23, 3.05, 40.57], [4.8, 5.51, 39.96], [4.65, 7.35, 39.86], [1.23, 7.43, 39.83], [1.09, 5.35, 39.75], [4.53, 2.88, 38.05], [4.67, 4.96, 37.97], [1.21, 4.88, 37.94], [1.36, 3.04, 37.84], [2.79, 5.52, 37.23], [2.95, 7.36, 37.14], [6.37, 7.43, 37.09], [6.53, 5.33, 37.02], [3.1, 2.86, 35.33], [2.93, 4.94, 35.22], [6.39, 4.88, 35.2], [6.23, 3.04, 35.13], [4.8, 5.52, 34.54], [4.64, 7.36, 34.45], [1.19, 7.38, 34.45], [1.08, 5.3, 34.33], [4.55, 2.86, 32.59], [4.67, 4.96, 32.48], [1.16, 4.92, 32.45], [1.41, 3.07, 32.4], [2.79, 5.55, 31.92], [2.81, 7.33, 31.91], [6.25, 7.37, 31.66], [6.48, 5.3, 31.59], [4.56, 7.8, 48.97], [4.65, 9.83, 48.9], [1.27, 9.72, 48.46], [1.36, 7.98, 48.66], [2.84, 0.6, 48.13], [3.05, 2.46, 48.1], [6.32, 2.48, 48.08], [6.51, 0.41, 47.94], [3.07, 7.81, 46.22], [2.96, 0.02, 46.1], [6.36, 9.81, 46.08], [6.24, 7.98, 46.02], [4.8, 0.59, 45.4], [4.64, 2.43, 45.33], [1.23, 2.49, 45.3], [1.07, 0.4, 45.22], [4.53, 7.82, 43.51], [4.67, 0.02, 43.43], [1.21, 9.83, 43.4], [1.36, 7.99, 43.3], [2.79, 0.58, 42.69], [2.95, 2.42, 42.6], [6.37, 2.48, 42.55], [6.53, 0.39, 42.48], [3.09, 7.81, 40.79], [2.93, 0.01, 40.71], [6.39, 9.83, 40.66], [6.23, 7.99, 40.57], [4.8, 0.57, 39.96], [4.65, 2.41, 39.86], [1.23, 2.49, 39.83], [1.09, 0.41, 39.75], [4.53, 7.82, 38.05], [4.67, 0.02, 37.97], [1.21, 9.83, 37.94], [1.36, 7.99, 37.84], [2.79, 0.58, 37.23], [2.95, 2.42, 37.14], [6.37, 2.48, 37.09], [6.53, 0.39, 37.02], [3.07, 7.83, 35.36], [2.94, 0.03, 35.23], [6.41, 9.84, 35.18], [6.22, 8.01, 35.14], [4.82, 0.57, 34.47], [4.67, 2.41, 34.39], [1.23, 2.55, 34.36], [1.11, 0.46, 34.28], [4.44, 7.85, 32.68], [4.75, 0.02, 32.43], [1.23, 9.86, 32.46], [1.23, 8.02, 32.52], [2.86, 0.57, 31.63], [2.97, 2.44, 31.7], [6.45, 2.71, 31.53], [6.61, 0.54, 31.57]], "relaxed_positions_A": [[1.72, 1.01, 7.03], [0.0, 8.01, 7.06], [1.72, 3.1, 8.08], [0.0, 0.05, 7.95], [1.72, 6.94, 8.04], [0.0, 1.98, 9.08], [1.72, 8.99, 9.13], [1.72, 4.05, 10.33], [6.88, 6.85, 10.41], [1.72, 1.83, 11.41], [0.0, 4.95, 11.44], [1.72, 8.05, 11.44], [0.0, 3.03, 12.44], [1.72, 5.83, 12.54], [1.72, 0.89, 13.73], [0.0, 7.97, 13.83], [1.72, 3.09, 14.78], [0.0, 0.0, 14.84], [1.72, 6.79, 14.89], [0.0, 1.91, 15.85], [1.72, 8.99, 15.94], [1.72, 4.05, 17.13], [0.0, 6.85, 17.23], [1.72, 1.85, 18.19], [0.0, 4.94, 18.24], [1.72, 8.04, 18.29], [0.0, 3.03, 19.25], [1.72, 5.83, 19.35], [1.72, 0.89, 20.54], [0.0, 7.97, 20.63], [1.72, 3.09, 21.59], [0.0, 0.0, 21.64], [1.72, 6.79, 21.7], [0.0, 1.91, 22.65], [1.72, 8.99, 22.75], [1.72, 4.05, 23.94], [0.0, 6.85, 24.04], [1.7, 1.91, 24.91], [6.88, 4.96, 25.05], [1.73, 8.02, 25.19], [6.86, 3.01, 26.0], [1.72, 5.84, 26.09], [1.67, 0.75, 28.36], [0.13, 8.08, 27.99], [1.59, 3.07, 28.46], [6.73, 0.07, 29.39], [1.77, 6.6, 28.54], [6.68, 2.55, 29.57], [2.53, 7.92, 30.17], [5.16, 1.01, 7.03], [3.44, 8.01, 7.06], [5.16, 3.1, 8.08], [3.44, 0.05, 7.95], [5.16, 6.94, 8.04], [3.44, 1.98, 9.08], [5.16, 8.99, 9.13], [5.16, 4.05, 10.33], [3.44, 6.85, 10.41], [5.16, 1.83, 11.41], [3.44, 4.95, 11.44], [5.16, 8.05, 11.44], [3.44, 3.03, 12.44], [5.16, 5.83, 12.54], [5.16, 0.89, 13.73], [3.44, 7.97, 13.83], [5.16, 3.09, 14.78], [3.44, 0.0, 14.84], [5.16, 6.79, 14.89], [3.44, 1.91, 15.85], [5.16, 8.99, 15.94], [5.16, 4.05, 17.13], [3.44, 6.85, 17.23], [5.16, 1.85, 18.19], [3.44, 4.94, 18.24], [5.16, 8.04, 18.29], [3.44, 3.03, 19.25], [5.16, 5.83, 19.35], [5.16, 0.89, 20.54], [3.44, 7.97, 20.63], [5.16, 3.09, 21.59], [3.44, 0.0, 21.64], [5.16, 6.79, 21.7], [3.44, 1.91, 22.65], [5.16, 8.99, 22.75], [5.16, 4.05, 23.94], [3.44, 6.85, 24.04], [5.15, 1.91, 24.92], [3.44, 4.95, 25.06], [5.14, 8.02, 25.14], [3.43, 2.99, 25.94], [5.17, 5.85, 26.11], [4.95, 0.84, 28.31], [3.45, 8.0, 27.66], [4.94, 3.16, 28.42], [3.37, 9.67, 29.33], [5.19, 6.78, 28.58], [3.3, 2.84, 29.96], [5.27, 8.43, 30.07], [4.57, 2.88, 48.95], [4.66, 4.9, 48.88], [1.28, 4.79, 48.44], [1.37, 3.05, 48.64], [2.85, 5.56, 48.12], [3.06, 7.42, 48.09], [6.33, 7.44, 48.06], [6.52, 5.36, 47.93], [3.08, 2.88, 46.21], [2.97, 4.98, 46.08], [6.37, 4.89, 46.07], [6.25, 3.06, 46.01], [4.81, 5.55, 45.39], [4.65, 7.39, 45.31], [1.24, 7.44, 45.28], [1.08, 5.36, 45.2], [4.53, 2.89, 43.5], [4.68, 4.97, 43.41], [1.22, 4.9, 43.38], [1.37, 3.06, 43.28], [2.8, 5.54, 42.68], [2.96, 7.37, 42.58], [6.38, 7.44, 42.54], [6.54, 5.35, 42.46], [3.1, 2.88, 40.77], [2.94, 4.97, 40.69], [6.4, 4.9, 40.64], [6.24, 3.07, 40.55], [4.8, 5.53, 39.95], [4.66, 7.37, 39.85], [1.24, 7.44, 39.81], [1.09, 5.36, 39.73], [4.53, 2.89, 38.04], [4.68, 4.97, 37.95], [1.22, 4.9, 37.92], [1.37, 3.06, 37.82], [2.8, 5.54, 37.22], [2.96, 7.37, 37.12], [6.38, 7.44, 37.08], [6.54, 5.35, 37.0], [3.11, 2.87, 35.31], [2.94, 4.96, 35.22], [6.4, 4.89, 35.18], [6.25, 3.05, 35.09], [4.8, 5.53, 34.5], [4.64, 7.37, 34.43], [1.2, 7.39, 34.44], [1.1, 5.3, 34.29], [4.57, 2.86, 32.56], [4.67, 4.97, 32.46], [1.18, 4.93, 32.41], [1.43, 3.06, 32.35], [2.8, 5.55, 31.82], [2.82, 7.34, 31.89], [6.25, 7.38, 31.66], [6.49, 5.31, 31.54], [4.57, 7.82, 48.95], [4.66, 9.85, 48.88], [1.28, 9.73, 48.44], [1.37, 7.99, 48.64], [2.85, 0.61, 48.12], [3.06, 2.48, 48.09], [6.33, 2.5, 48.06], [6.52, 0.42, 47.93], [3.08, 7.82, 46.21], [2.97, 0.04, 46.08], [6.37, 9.83, 46.07], [6.25, 8.0, 46.01], [4.81, 0.6, 45.39], [4.65, 2.45, 45.31], [1.24, 2.5, 45.28], [1.08, 0.41, 45.2], [4.53, 7.83, 43.5], [4.68, 0.03, 43.41], [1.22, 9.84, 43.38], [1.37, 8.0, 43.28], [2.8, 0.6, 42.68], [2.96, 2.43, 42.58], [6.38, 2.5, 42.54], [6.54, 0.41, 42.46], [3.1, 7.82, 40.77], [2.94, 0.03, 40.69], [6.4, 9.84, 40.64], [6.24, 8.01, 40.55], [4.8, 0.59, 39.95], [4.66, 2.43, 39.85], [1.24, 2.5, 39.81], [1.09, 0.42, 39.73], [4.53, 7.83, 38.04], [4.68, 0.03, 37.95], [1.22, 9.84, 37.92], [1.37, 8.0, 37.82], [2.8, 0.6, 37.22], [2.96, 2.43, 37.12], [6.38, 2.5, 37.08], [6.54, 0.41, 37.0], [3.07, 7.84, 35.33], [2.95, 0.04, 35.22], [6.42, 9.85, 35.17], [6.23, 8.01, 35.11], [4.83, 0.58, 34.45], [4.68, 2.42, 34.38], [1.25, 2.56, 34.35], [1.13, 0.48, 34.25], [4.44, 7.87, 32.64], [4.75, 0.03, 32.43], [1.24, 9.85, 32.45], [1.23, 8.02, 32.5], [2.87, 0.57, 31.58], [2.99, 2.44, 31.69], [6.46, 2.7, 31.53], [6.61, 0.52, 31.53]], "largest_force_eV_per_A": 0.038}, "notes_on_the_results": {"warnings": ["The slab of MgGeN₂ carries a field, by which its levels are put 0.22 eV higher at the interface than in its middle. The values are less sure for that.", "The joined cell has rearranged, moving an atom of O in Pb₃O₄ by 1.5 Å, and another search could end elsewhere."]}, "run_times": ["structure search with the learned potential PET-MAD and D3 (210 atoms): 488 s on 16 vCPUs (AMD EPYC).", "r²SCAN+rVV10 potentials and edges of a bulk crystal in our DFT code, 2 runs (14 to 16 atoms): 8 to 9 s each on 16 vCPUs (AMD EPYC).", "HSE06 band edges of a bulk crystal in our DFT code, 2 runs (14 to 16 atoms): 11 to 14 s each on 16 vCPUs (AMD EPYC, Intel Xeon).", "r²SCAN+rVV10 relaxation of a slab in our DFT code, 3 runs (98 to 210 atoms): 69 to 291 s each on 16 vCPUs (AMD EPYC, Intel Xeon).", "r²SCAN+rVV10 single point of a slab in our DFT code, 3 runs (98 to 210 atoms): 72 to 193 s each on 16 vCPUs (AMD EPYC, Intel Xeon)."]}